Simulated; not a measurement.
{"property": "segregation of a dopant, solute or vacancy to a planar fault", "host": "Pt", "host_structure": "fcc", "fault": "coherent twin boundary on (1 1 1)", "guest": "interstitial B", "series": ["Interstitials at the coherent twin boundary on (1 1 1) in fcc Pt"], "definition": "A segregation energy is that of the cell with the guest at a site, less that with it at the reference, 8.0 Å from the fault's middle. A negative one means that the fault binds the guest.", "method": "r²SCAN, with plane waves and PAW, in a fixed periodic cell of 192 sites, in which the faults lie 18 Å apart and the guest 9.7 Å from its images. The learned potential PET-MAD, which knows no charge, relaxed 10 starts, in the empty spheres near the fault and far from it. r²SCAN relaxed every atom from 3 starts, among them the potential's lowest forms, keeping each start's symmetry. The plane waves faded out smoothly about a cutoff of 570 eV, with Gaussian smearing of 0.2 eV, and energies are taken to zero width. It was relaxed on 4×4×1 k-points, and its energy is on 7×7×2. The DFT code's search for lower electronic states ran on each final structure, on the coarser mesh, and included magnetic ones. PBEsol and RPBE repeated the main sites as single points on r²SCAN's structures, at 330 and 330 eV. The structures were scaled by 0.994 for PBEsol and 1.013 for RPBE, which brings the pure host to that functional's own volume. There is no spin–orbit coupling, and no vibration or temperature. Neighbours are listed out to 3.40 Å, or to 1.22 times the nearest one's distance if that is more.", "known_errors": "These segregation energies haven't been checked against measurements. Wider or longer cells, or denser k-meshes, moved the energies of ten substitutional solutes in nonmagnetic elemental metals by 0.005 eV (5%) on average, and at most by 0.02. Larger cells weren't tried in compounds. A search with three times the starts and no symmetry changed one of 13 cases drawn at random, none of them an interstitial, by over 0.01 eV. That was Ni in TiN, by 0.06, which can leave its site in several directions. A metal's expansion is an estimate, corrected by the finer mesh's stress and a guessed stiffness, and can differ by 0.05 Å from its relaxed structure's.", "segregation_energy_on_the_lowest_site_found_in_the_fault's_own_layers_eV": {"r2SCAN": -0.137, "PBEsol": -0.114, "RPBE": -0.099}, "agreement": "The methods agree on the sign. They span 0.038, or 33% of their mean size.", "sites": [{"height_ang": -1.15, "segregation_energy_eV": {"r2SCAN": -0.137, "PBEsol": -0.114, "RPBE": -0.099}, "r2SCAN": {"neighbours_ang": "6 Pt at 2.084", "bader_charge_e": 0.61, "segregation_on_the_coarser_mesh_eV": -0.124}}, {"height_ang": -3.43, "segregation_energy_eV": {"r2SCAN": -0.021}, "r2SCAN": {"neighbours_ang": "3 Pt at 2.074, 3 Pt at 2.080", "bader_charge_e": 0.66, "segregation_on_the_coarser_mesh_eV": -0.019}}, {"height_ang": -7.98, "role": "the reference", "stands_at_eV": 0.0, "r2SCAN": {"neighbours_ang": "6 Pt at 2.077", "bader_charge_e": 0.65}}], "relaxation_volume_at_the_reference_from_the_cell's_pressure_r2SCAN_ang3": 9.2, "clean_fault_r2SCAN": {"energy_mJ_per_m2": 163, "expansion_along_the_normal_ang": 0.04, "volume_for_each_site_ang3": 15.34}, "perfect_crystal_r2SCAN": {"space_group": "Fm-3m (225)", "unstrained_cell_to_which_the_indices_refer": {"a_ang": 3.942, "b_ang": 3.942, "c_ang": 3.942, "alpha": 90.0, "beta": 90.0, "gamma": 90.0}, "bulk_modulus_at_fixed_shape_and_sites_GPa": 271}, "structures_r2SCAN": {"about": "The atoms are those nearest the guest, in Å from it, with z along the fault's normal.", "cell_ang": [[8.361, -4.827, 0.0], [0.0, 9.655, 0.0], [0.0, 0.0, 36.49]], "at_a_height_of_-1.15_ang": ["B 0.000 0.000 0.000", "Pt -1.457 -0.841 -1.231", "Pt 1.470 0.849 1.210", "Pt 0.000 1.682 -1.231", "Pt 1.457 -0.841 -1.231", "Pt 0.000 -1.697 1.210", "Pt -1.470 0.849 1.210", "Pt 2.805 1.619 -1.175", "Pt 0.000 -3.238 -1.175", "Pt -2.805 1.619 -1.175", "Pt -2.809 -1.622 1.162", "Pt 2.809 -1.622 1.162", "Pt 0.000 3.244 1.162", "Pt 0.000 0.000 -3.489", "Pt -1.392 -0.804 3.488", "Pt 0.000 1.607 3.488", "Pt 1.392 -0.804 3.488", "Pt -1.401 4.033 -1.163", "Pt 1.402 -4.034 1.156", "Pt 2.792 -3.230 -1.163", "Pt -2.793 3.232 1.156", "Pt 1.411 2.417 -3.472", "Pt 2.799 0.014 -3.472", "Pt -1.387 -2.431 -3.472", "Pt 1.387 -2.431 -3.472", "Pt -2.799 0.014 -3.472", "Pt -1.411 2.417 -3.472", "Pt 2.811 1.623 3.494", "Pt 0.000 -3.246 3.494", "Pt -2.811 1.623 3.494"], "at_the_reference": ["B 0.000 0.000 0.000", "Pt -1.460 -0.843 -1.213", "Pt 1.460 0.843 1.213", "Pt 0.000 1.686 -1.213", "Pt 1.460 -0.843 -1.213", "Pt 0.000 -1.686 1.213", "Pt -1.460 0.843 1.213", "Pt 2.804 1.619 -1.156", "Pt -2.804 -1.619 1.156", "Pt 0.000 -3.238 -1.156", "Pt 2.804 -1.619 1.156", "Pt -2.804 1.619 -1.156", "Pt 0.000 3.238 1.156", "Pt 0.000 0.000 3.472", "Pt 0.000 0.000 -3.473", "Pt -1.401 4.034 -1.146", "Pt 1.401 -4.034 1.146", "Pt 2.793 -3.231 -1.146", "Pt -2.793 3.231 1.146", "Pt 1.387 2.431 3.456", "Pt 2.799 -0.014 3.456", "Pt -1.412 -2.417 3.456", "Pt 1.412 -2.417 3.456", "Pt -2.799 -0.014 3.456", "Pt -1.387 2.431 3.456", "Pt 1.412 2.417 -3.458", "Pt 2.799 0.014 -3.458", "Pt -1.387 -2.431 -3.458", "Pt 1.387 -2.431 -3.458", "Pt -2.799 0.014 -3.458"]}, "run_times": ["r²SCAN relaxation of the perfect crystal, in the DFT code (1 atoms): 16 s on 8 vCPUs (AMD EPYC).", "r²SCAN relaxation of a fault, with single points of it and of the perfect crystal, in the DFT code, in which at least one calculation stopped for want of memory (16 atoms): 1,510 s on 16 vCPUs (Intel Xeon).", "a search of a guest's sites and forms on the learned potential PET-MAD (192 atoms): 47 s on 16 vCPUs (Intel Xeon).", "r²SCAN runs of the wide cell without a guest, in the DFT code (192 atoms): 164 s on 16 vCPUs (AMD EPYC 9755).", "r²SCAN runs of the wide cell without a guest, in the DFT code (192 atoms): 38 s on one H100.", "r²SCAN relaxation and single point of a guest at one site, in the DFT code, 3 runs (193 atoms): 101 to 128 s each on one H100.", "PBEsol search for the perfect crystal's volume, in the DFT code (1 atoms): 5 s on 8 vCPUs (AMD EPYC).", "PBEsol single points on r²SCAN's structures, in the DFT code, 2 runs (193 atoms): 843 to 889 s each on 16 vCPUs (AMD EPYC, AMD EPYC 9755).", "RPBE search for the perfect crystal's volume, in the DFT code (1 atoms): 5 s on 8 vCPUs (AMD EPYC).", "RPBE single points on r²SCAN's structures, in the DFT code, 2 runs (193 atoms): 1,156 to 1,453 s each on 16 vCPUs (Intel Xeon, Intel Xeon Platinum 8488C)."]}